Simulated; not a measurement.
{"formula": "PdGe4", "space_group": "P4/nbm", "property": "electron–phonon coupling and superconductivity", "method": {"name": "An attempt at harmonic phonons and their coupling to the electrons by linear response in r²SCAN, without spin–orbit coupling", "program": "dft", "known_error": "In our tests, several metals that have been made had an imaginary phonon in PBEsol, and of the 48 that didn't, three had one in r²SCAN."}, "notes": ["The second relaxation and the linear response have no dispersion forces."], "caution": "The crystal's structure or ground state is in some doubt; see the notes after the results.", "values": {"electron_phonon_coupling_lambda": null, "superconducting_temperature_K": null}, "structure": {"origin_choice": 2, "cell": {"a": 5.743, "c": 5.47}, "sites": [["Pd", "2a", 0.25, 0.25, 0], ["Ge", "8m", 0.0619, 0.9381, 0.2824]], "relaxed_in": "r²SCAN+rVV10", "starting_structure": "a guess, made by putting other elements into a structure that a learned potential had relaxed, and scaling its cell"}, "ground_state": {"method": "r²SCAN+rVV10", "program": "dft", "energy_above_hull_meV_per_atom": 253, "magnetic_order": "none"}, "notes_on_the_results": {"notes": ["No value is given. In r²SCAN it has an imaginary harmonic phonon, of 6.9i meV at Γ. The crystal may distort, or be held by its atoms' own motion, or the functional may be wrong. In that phonon, Ge has 98% of the atoms' mean square displacement. That displacement is 98% in the plane of a and b. Of the mean square motion between Ge and its nearest neighbours (Pd and Ge), nearly all is across the bonds. For the linear response, the crystal was first relaxed again in r²SCAN, where its volume is 1.2% larger.", "The remaining notes are on the crystal's structure and ground state.", "The crystal's strongest bonds, judged by their lengths, formed layers before its relaxation, and now form a three-dimensional network.", "Another structure of this formula, one built by analogy in space group Ccce, lies 31 meV per atom below the crystal."]}, "run_times": {"this_property": ["r²SCAN single point, 2 runs (10 atoms): 7 s (48 k-points) and 13 s (490 k-points) on 4 vCPUs (AMD EPYC).", "r²SCAN relaxation (10 atoms, 200 k-points, 6 steps): 15 s on 4 vCPUs (AMD EPYC).", "r²SCAN DFPT electron–phonon coupling with its ground state, Boltzmann resistivity and Eliashberg equations, stopped early after an imaginary phonon (10 atoms, 216 k-points, 8-point q-mesh): 82 s on 60 vCPUs (AMD EPYC).", "Together these used 84 vCPU-minutes."]}}